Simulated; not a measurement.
{"formula": "La5Pt4AuAl15", "space_group": "I4mm", "property": "Bader charges", "method": {"name": "r²SCAN, with Bader's analysis of the density", "program": "our DFT code", "known_error": "In our tests on over 100 crystals, our DFT code's and VASP's mean charges of an element differed by 0.01 e in the median, and by about 0.3 e at most, in perchlorates, where our DFT code's match a calculation with all the electrons."}, "notes": ["Sites are numbered by element in the order of the structure's list, and are given only where an element's atoms differ by 0.05 e or more.", "A Bader charge is not an oxidation state: in a salt it's usually smaller, and in an alloy it also counts how the atoms share the space.", "Our own script averages the atoms' charges, and gives any maximum of the density on a bond between two like atoms of a non-metal or metalloid to those atoms.", "Electrons between the atoms, as in an electride, count as an atom's unless the density has a maximum there.", "The values leave out spin–orbit coupling."], "structure": {"cell": {"a": 4.362, "c": 53.88}, "sites": [["La", "2a", 0, 0, 0], ["La", "2a", 0, 0, 0.1988], ["La", "2a", 0, 0, 0.3979], ["La", "2a", 0, 0, 0.5994], ["La", "2a", 0, 0, 0.7987], ["Pt", "2a", 0, 0, 0.0712], ["Pt", "2a", 0, 0, 0.2704], ["Pt", "2a", 0, 0, 0.6709], ["Pt", "2a", 0, 0, 0.8701], ["Au", "2a", 0, 0, 0.4714], ["Al", "2a", 0, 0, 0.1169], ["Al", "2a", 0, 0, 0.3161], ["Al", "2a", 0, 0, 0.5182], ["Al", "2a", 0, 0, 0.7166], ["Al", "2a", 0, 0, 0.9157], ["Al", "4b", 0, 0.5, 0.0486], ["Al", "4b", 0, 0.5, 0.1482], ["Al", "4b", 0, 0.5, 0.2478], ["Al", "4b", 0, 0.5, 0.3474], ["Al", "4b", 0, 0.5, 0.4466]], "relaxed_in": "r²SCAN", "starting_structure": "a guess, made by putting other elements into another crystal's structure, and relaxing or resizing it with learned potentials"}, "values": {"mean_charges_e": {"La": 1.48, "Pt": -3.52, "Au": -3.05, "Al": 0.65}, "charges_of_unlike_sites_e": {"Al1": -0.08, "Al2": -0.08, "Al3": -0.27, "Al4": -0.09, "Al5": 0.15, "Al6": 1.1, "Al7": 1.05, "Al8": 1.06, "Al9": 1.06, "Al10": 0.79}, "mean_basin_volumes_Å3": {"La": 22.5, "Pt": 36.2, "Au": 35.5, "Al": 14.6}}, "ground_state": {"method": "r²SCAN", "program": "our DFT code", "energy_above_hull_meV_per_atom": 0, "magnetic_order": "none"}, "run_times": {"this_property": ["Our DFT code, r²SCAN single point with Bader charges (25 atoms, 169 k-points): 30 s on 16 vCPUs (AMD EPYC)."]}}